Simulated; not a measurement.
{"series": "Local modes of C_Si–Mg_Si in 4H-SiC, by charge", "what_changes": "the charge", "about": "These values are gathered from the members' own records, and the series may have further members that aren't given here. A pair of members is compared in the methods that have both. The methods disagree on it if two put it in opposite orders, each by more than any stated margin, and it's otherwise too close to tell if one is within that margin. Signs are counted likewise. A percentage is null where the mean size is within the margin. Agreement between methods doesn't show that they're right.", "quantities": [{"quantity": "the harmonic wavenumber of the highest local vibrational mode of the defect's light atoms and their neighbours, in cm⁻¹", "methods_and_checks": ["Plane-wave PAW DFT in VASP, by finite displacements, in cells of 64 to 224 sites. Each method relaxes the defect itself, on one fixed lattice. A mode counts as local only outside the host's phonon bands, so a defect with none may still vibrate faster than one whose mode lies in a gap between them. Another method's value is for the mode that is highest in r²SCAN, though it may not be that method's own highest. It's r²SCAN's value times their ratio, which may be from a smaller cell or fewer k-points. A small v is a vacancy. For modes of heavier atoms, r²SCAN passed a check against 45 measured lines in semiconductors, with none in an oxide. It found no mode for one. Its harmonic values of the rest were 2.0% off on average and 9% at worst, and its changes between defects in one host were 8% off, with the right sign in 269 of the 270 that were over 3%. HSE06 was about 2% off, and PBEsol and RPBE 3 to 4% too low."], "members": [{"member": "-2", "note": "In r²SCAN it lies in the gap between the host's phonon bands, from 627 to 740 cm⁻¹. It's mostly a motion of the atoms about the light ones.", "r²SCAN": 708.0, "PBEsol": 713.0, "RPBE": 715.0}, {"member": "0", "note": "In r²SCAN it lies 28% above the host's phonon bands. The light atom with the largest share is C (53%), which is nearest to C at 1.42 Å and C at 1.56 Å. Its spin is undecided.", "r²SCAN": 1228.0, "HSE06": 1272.0, "PBEsol": 1219.0, "RPBE": 1216.0}, {"member": "+1", "note": "In r²SCAN it lies 28% above the host's phonon bands. The light atom with the largest share is C (54%), which is nearest to C at 1.43 Å and C at 1.56 Å. Its spin is undecided.", "r²SCAN": 1221.0, "HSE06": 1264.0, "PBEsol": 1213.0, "RPBE": 1209.0}], "agreement": {"margin": 10.0, "all methods": {"on_each_member's_sign": {"agree": 3, "disagree": 0}, "on_each_pair's_order": {"agree": 2, "disagree": 0, "too_close_to_tell": 1}}, "PBEsol against r²SCAN": {"on_each_member's_sign": {"agree": 3, "disagree": 0}, "on_each_pair's_order": {"agree": 2, "disagree": 0, "too_close_to_tell": 1}, "mean_difference": -4.0, "mean_absolute_difference_as_percent_of_the_mean_size": 0.7, "mean_absolute_difference_in_changes_between_members_as_percent_of_their_mean_size": 2.7}, "RPBE against r²SCAN": {"on_each_member's_sign": {"agree": 3, "disagree": 0}, "on_each_pair's_order": {"agree": 2, "disagree": 0, "too_close_to_tell": 1}, "mean_difference": -5.67, "mean_absolute_difference_as_percent_of_the_mean_size": 1.0, "mean_absolute_difference_in_changes_between_members_as_percent_of_their_mean_size": 3.7}, "HSE06 against r²SCAN": {"on_each_member's_sign": {"agree": 2, "disagree": 0}, "on_each_pair's_order": {"agree": 0, "disagree": 0, "too_close_to_tell": 1}, "mean_difference": 43.5, "mean_absolute_difference_as_percent_of_the_mean_size": 3.6, "mean_absolute_difference_in_changes_between_members_as_percent_of_their_mean_size": null}}}]}